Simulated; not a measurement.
{"formula": "Ba3Au5", "space_group": "Cmcm", "property": "orbital make-up of the electronic states", "method": {"name": "r²SCAN, with Löwdin's projections of the states", "program": "our DFT code", "known_error": "In our tests on 61 crystals, our DFT code and VASP agreed within 0.05 eV on a centre and 1 point on a share nine times in ten, but another choice of orbitals often changes a share by 10 to 60% of itself, and typically moves a centre by 0.1 eV, or by 0.3 for an early metal's d and 0.7 for a metal's p."}, "notes": ["Our DFT code projects the states on free atoms' orbitals, made orthogonal by Löwdin's method, and our own script averages over energy, so counts and shares are approximate.", "A shell's centre is the mean energy of the middle 80% of its filled states, over all its element's atoms, and its marks are the means around their 10% and 90% points. Its count includes its share of the bonds, so a formally empty shell has one too.", "Energies are from the Fermi level, and states are counted down to −12 eV, or −17 for Ba 5p. A shell may have gaps between its marks, so its centre is a mean and needn't be a level. Weight in a distant band can pull a mark far out, and the centre too.", "Densities of states are of both spins, and are converged to about 5%, except beside narrow peaks and in dips. Those at the Fermi level are averaged over about 0.1 eV, so beside a steep edge they take in its tail.", "The empty d shell of Ba is projected on for the shares, and not for the counts.", "The d shell of Ba is wide enough to take in part of the neighbours' states, so its weight at the Fermi level can be too high.", "These states are calculated without spin–orbit coupling, which would split Au 5d and Ba 5p."], "caution": "Some of these results are doubtful; see the notes after them.", "values": {"filled_shells": {"Ba 5p": {"electrons_per_atom": 6.0, "centre_eV": -14.13, "lower_mark_eV": -14.3, "upper_mark_eV": -14.0}, "Au 5d": {"electrons_per_atom": 9.8, "centre_eV": -4.47, "lower_mark_eV": -5.6, "upper_mark_eV": -3.3}}, "states_at_the_fermi_level_per_eV_per_atom": 0.38, "mean_states_per_eV_per_atom_in_ranges_from_the_fermi_level": {"−1.5 to 0 eV": 0.25, "−0.3 to 0 eV": 0.37, "0 to 0.3 eV": 0.44, "0 to 1.5 eV": 0.69}, "shares_at_the_fermi_level_percent": {"Ba 5d": 51, "Au 5d": 6, "the rest": 43}, "states_at_the_fermi_level_per_eV_per_atom_of_its_element": {"Ba 5d": 0.51, "Au 5d": 0.038}}, "structure": {"cell": {"a": 4.75, "b": 11.856, "c": 17.056}, "sites": [["Ba", "4c", 0, 0.1099, 0.25], ["Ba", "8f", 0, 0.3803, 0.0906], ["Au", "4c", 0, 0.8254, 0.25], ["Au", "8f", 0, 0.0924, 0.0507], ["Au", "8f", 0, 0.3227, 0.6173]], "relaxed_in": "r²SCAN", "starting_structure": "a guess, made by putting other elements into another crystal's structure, and relaxing or resizing it with learned potentials"}, "ground_state": {"method": "r²SCAN", "program": "our DFT code", "energy_above_hull_meV_per_atom": 0, "magnetic_order": "none"}, "notes_on_the_results": {"notes": ["Within 1.5 eV of the Fermi level the density of states, per eV and atom and averaged over about 0.1 eV, is highest (1.01) at the upper end of that range. Within 1.5 eV of the Fermi level it is lowest (0.14) at −1.10 eV.", "The rest of the states lies in shells that aren't named, such as most elements' outer s, or in no orbital, as between the atoms. At the Fermi level it is so large that the named shells are a poor description. Most metals' empty p shells aren't projected on, so their neighbours' counts and shares take in part of that weight."]}, "run_times": {"this_property": ["Our DFT code, r²SCAN single point with density of states, 2 runs (16 atoms, 192 k-points, 900-point k-mesh for the density of states): 74 s to 2.0 min each on 16 vCPUs.", "Of these, the runs added for the analysis of the shells (methods run: r²SCAN) used 20 vCPU-minutes.", "Of these, the runs added for the analysis of the Fermi level (methods run: r²SCAN) used 32 vCPU-minutes.", "A calculation may also rest on runs that weren't added for it."]}}